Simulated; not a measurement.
{"formula": "Ni2SnAs", "space_group": "Pmmn", "property": "Bader charges", "method": {"name": "r²SCAN, with Bader's analysis of the density", "program": "our DFT code", "known_error": "In our tests on over 100 crystals, our DFT code's and VASP's mean charges of an element differed by 0.01 e in the median, and by about 0.3 e at most, in perchlorates, where our DFT code's match a calculation with all the electrons."}, "notes": ["A Bader charge is not an oxidation state: in a salt it's usually smaller, and in an alloy it also counts how the atoms share the space.", "Our own script averages the atoms' charges, and gives any maximum of the density on a bond between two like atoms of a non-metal or metalloid to those atoms.", "Electrons between the atoms, as in an electride, count as an atom's unless the density has a maximum there.", "The values leave out spin–orbit coupling."], "values": {"mean_charges_e": {"Ni": -0.12, "Sn": 0.45, "As": -0.21}, "mean_basin_volumes_Å3": {"Ni": 12.3, "Sn": 19.5, "As": 17.4}}, "structure": {"origin_choice": 2, "cell": {"a": 3.749, "b": 5.052, "c": 6.507}, "sites": [["Ni", "4e", 0.25, 0.0033, 0.2199], ["Sn", "2a", 0.25, 0.25, 0.5796], ["As", "2b", 0.25, 0.75, 0.9113]], "relaxed_in": "r²SCAN", "starting_structure": "a guess, made by putting other elements into another crystal's structure, and relaxing or resizing it with learned potentials"}, "ground_state": {"method": "r²SCAN", "program": "our DFT code", "energy_above_hull_meV_per_atom": 0, "magnetic_order": "none"}, "run_times": {"this_property": ["Our DFT code, r²SCAN single point with Bader charges (8 atoms, 700 k-points): 44 s on 4 vCPUs (AMD EPYC)."]}}